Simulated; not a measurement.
{"material": "Cmcm BaPd(010) on 4H SiC(0001)A", "family": "metals on semiconductors and insulators", "design": {"substrate": "SiC 4H", "film": "BaPd", "fit": 1}, "method": "One abrupt interface between two stoichiometric slabs in vacuum, at 0 K, with the film strained to the substrate. Indices are on the axes of each space group's standard setting. Each crystal was relaxed beforehand in r²SCAN+rVV10 in VASP. The learned potential PET-MAD ranked its faces and endings, and with D3 chose the arrangement, and but for magnetic metals and some other magnets set the film's thinning and inner displacements and each slab's far face, which DFT holds as they are. r²SCAN+rVV10 in our DFT code (PAW, 480 eV, dipole correction) relaxed up to 6 Å on each side of the interface, and the same atoms of each slab alone, for up to three pairs of endings. The values are those of the pair whose joined cell has the lowest energy in that DFT, once their unlike far faces are allowed for. The joined cells have the same atoms, and what one far face costs more than another is taken from single points of the same method, on slabs as wide as one repeat of the ending, which have those far faces, as the potential relaxed them, under the same top. Band edges are those of the unstrained bulk crystals in HSE06, plus any spin–orbit shift, lined up by the atoms' potentials in each slab's middle, and followed to the interface along any field there.", "check_against_measurements": {"summary": "The barriers were compared with published measurements on 249 pairs, whatever face was measured and with a pair's two barriers related by its measured gap, and were 0.45 eV off for electrons and 0.53 for holes (root mean square), with the largest misses on wide gaps. Their differences between two substrates under one metal beat predicting none, though for electrons only narrowly without the gaps of over 5 eV, but those between two metals on one substrate didn't: they were 0.44 eV off against 0.38, though 70% of those measured at 0.2 eV or more had the right sign. The works were compared with those of 62 pairs, mostly from liquid drops on ceramics or glass and then raised by 28% (the median by which the solid metals' calculated surface energies exceed their liquids' measured surface tensions), and were 0.76 J/m² too high on average, most of all on nitrides, SiC and diamond, and their differences were worse than predicting none (1.04 against 0.54 J/m²). The dipole is unchecked. Where two metals' barriers were calculated to differ by 0.65 eV or more, the measured difference was typically a third of that, so a ranking of metals is the calculation's, and may not hold in real contacts. The 25 electron barriers that were calculated at 0.6 eV or less, with 1.5 eV or more for holes, were 0.5 eV too low on average. About a fifth of the library was added after this comparison: most of its magnets, ordered alloys and semimetals, every crystal of over 24 atoms, and those with Pr, Nd or a noble gas. Eleven electron barriers with those metals, seven of them Cr's, were then 0.77 eV off, or 0.43 without Cr on BN, which was 2.2 eV too low. Three more were stopped unfinished.", "properties": {"electron barrier": {"bar": "missed, with an error in a change of substrate of 0.63 eV, against a bar of 0.40 and 1.31 for predicting no change", "least_change_taken_as_resolved": "0.65 eV"}, "hole barrier": {"bar": "missed, with an error in a change of substrate of 0.80 eV, against a bar of 0.40 and 1.71 for predicting no change", "least_change_taken_as_resolved": "0.8 eV"}}, "failed": {"a barrier's change between two metals on one substrate": "an error of 0.44 eV, against a bar of 0.40 and 0.38 for predicting no change", "work of separation": "an error in a change of 1.04 J/m², against a bar of 0.45 and 0.54 for predicting no change"}}, "known_limit": "Against measurements of liquid metals on crystals with a gap, this method's works of separation did worse than predicting no change. They are those of ideal, clean faces, and can be many times the measured ones, above all on diamond, SiC and nitrides.", "warnings": ["Nothing tests how far the two crystals would react in time, or whether this interface could be grown. Other faces, endings or oxygen contents can give very different values."], "caution": "Some of these results are doubtful; see the notes after them.", "substrate": {"formula": "SiC", "space_group": "P6_3mc (4H)", "lattice_lengths_A": [3.074, 3.074, 10.063], "face": "(0001)A", "cells_in_the_ending": 4, "outer_planes_before_relaxing": "C, Si₄ at 1.9 Å, C₄ at 2.5 Å", "on_the_relaxed_bare_face": "each element's outermost atom lies at a depth of 0.0 Å for C and 0.9 Å for Si", "hse06_gap_eV": 3.14, "r2scan_rvv10_gap_without_spin_orbit_coupling_eV": 2.57, "spin_orbit_coupling_included": false, "bare_ionisation_energy_eV": 7.29, "bare_electron_affinity_eV": 4.15}, "film": {"formula": "BaPd", "space_group": "Cmcm", "lattice_lengths_A": [4.395, 11.812, 4.611], "face": "(010)", "cells_in_the_ending": 1, "outer_planes_before_relaxing": "Ba, Pd at 0.8 Å, Pd at 2.5 Å", "on_the_relaxed_bare_face": "each element's outermost atom lies at a depth of 0.0 Å for Ba and 1.0 Å for Pd", "note": "The lattice lengths are the unstrained crystal's, and the bare levels the strained film's.", "bare_work_function_eV": 2.11}, "fit": "5 cells of BaPd(010) on 12 of SiC(0001)A, with [10-1] along [11-20], in 98.2 Å² and 280 atoms; the film is strained by +1.5% and −4.5% in the plane and +2.6% along its normal", "values": {"electron_barrier_eV": 1.02, "hole_barrier_eV": 2.12, "work_of_separation_J_per_m2": 1.75, "shortest_distance_across_A": 2.09, "interface_dipole_eV": -3.06}, "standard_errors": {"work_of_separation_J_per_m2": 0.01, "electron_barrier_eV": 0.1, "hole_barrier_eV": 0.1, "interface_dipole_eV": 0.19}, "definitions": {"electron_barrier_eV": "The substrate's conduction edge less the Fermi level.", "hole_barrier_eV": "The Fermi level less the substrate's valence edge.", "work_of_separation_J_per_m2": "The energy to part the interface into two relaxed slabs, with the film still strained.", "shortest_distance_across_A": "The shortest distance between an atom of the substrate and one of the film.", "interface_dipole_eV": "How far joining raises the film's levels against the substrate's, from where a common vacuum level puts them.", "standard_errors": "Rough allowances for tied endings, a field in a slab, charge in r²SCAN's bands or a semimetal's gap on the k-mesh. They aren't statistical, and leave out the method's own error."}, "search": ["the learned potential PET-MAD, with D3's dispersion, relaxed 30 placings of 3 pairs of endings, and has a work of separation of 1.82 J/m² for this one", "SiC(0001)A is made neutral by a partly filled outer plane, and ends, before relaxing and in 4 cells of its face, in C, Si₄ at 1.9 Å, C₄ at 2.5 Å", "BaPd ends, before relaxing and in one cell of its face, in Ba, Pd at 0.8 Å, Pd at 2.5 Å"], "other_endings": ["in the same DFT with SiC ending in another arrangement of the same planes, which ranks 0.02 J/m² behind: electron barrier 0.99 eV, hole barrier 2.15 eV, dipole −3.37 eV and work of separation 1.77 J/m², with a bare ionisation energy of 7.63 eV for SiC and Pd–C nearest across (its joined cell's furthest atom, of C, moved 1.88 Å; less sure, for a field in a slab, states deep in a bare slab's gap, a rearranged joined cell and a rearranged bare slab)", "in the same DFT with SiC ending in Si₃, C₄ at 0.6 Å, Si₄ at 2.5 Å, which ranks 0.28 J/m² behind: electron barrier 1.80 eV, hole barrier 1.34 eV, dipole −1.74 eV and work of separation 2.16 J/m², with a bare ionisation energy of 5.19 eV for SiC and Pd–Si nearest across (its joined cell's furthest atom, of Ba, moved 2.60 Å; less sure, for states deep in a bare slab's gap and a rearranged joined cell)", "another pair of endings ties with the first in this ranking, so its values could have come first"], "bonding": "shortest distance across 2.09 Å (Pd–C, the film's atom first); contacts within 1.17 times their covalent radii and 0.7 Å of both atoms' shortest: Pd–C 3.1 per nm² at 2.09–2.13 Å, Pd–Si 2.0 per nm² at 2.44–2.47 Å, Ba–Si 12.2 per nm² at 3.05–3.66 Å, Ba–C 2.0 per nm² at 3.10–3.21 Å", "structure": {"cell_A": [[6.148, 0.0, 0.0], [-3.074, 15.973, 0.0], [0.0, 0.0, 50.4]], "symbols": "C C C Si Si Si Si C C C C Si Si Si Si C C C C Si Si Si Si C C C C Si Si Si Si C C C C Si Si Si Si C C C C Si Si Si Si C C C C Si Si Si Si C C C C Si Si Si Si C C C C Si Si Si Si C C C C Si Si Si Si C C C C Si Si Si Si C C C C Si Si Si Si C C C C Si Si Si Si C C C C Si Si Si Si C C C C Si Si Si Si C C C C Si Si Si Si C C C C Si Si Si Si C C C C Si Si Si Si C C C C Si Si Si Si C C C C Si Si Si Si C C C C Si Si Si Si C C C C Si Si Si Si C C C C Si Si Si Si C C C C Si Si Si Si C C C C Si Si Si Si C C C C Si Si Si Si C C C C Si Si Si Si C C C C Si Si Si Si C C C C Si Si Si Si C C C C Si Si Si Si C Ba Pd Pd Ba Ba Pd Pd Ba Ba Pd Pd Ba Ba Pd Pd Ba Ba Pd Pd Ba Ba Pd Pd Ba Ba Pd Pd Ba Ba Pd Pd Ba Ba Pd Pd Ba Ba Pd Pd Ba", "substrate_atoms": 240, "positions_from_the_learned_potential_A": [[3.04, 3.54, 7.58], [1.53, 0.92, 7.58], [0.01, 3.54, 7.59], [-2.9, 15.87, 8.09], [4.6, 2.84, 8.08], [-0.17, 15.88, 8.08], [1.53, 2.66, 8.01], [6.13, 0.01, 9.99], [4.61, 2.64, 9.99], [3.09, 0.01, 9.99], [1.54, 2.66, 10.0], [1.54, 4.42, 10.6], [3.06, 1.78, 10.6], [4.61, 4.44, 10.6], [0.01, 1.78, 10.6], [1.54, 4.44, 12.49], [3.07, 1.77, 12.49], [4.61, 4.44, 12.49], [-0.0, 1.77, 12.49], [0.0, 0.0, 13.12], [4.61, 2.66, 13.12], [3.07, -0.0, 13.12], [1.54, 2.66, 13.12], [0.0, 0.0, 15.0], [4.61, 2.66, 15.0], [3.07, -0.0, 15.0], [1.54, 2.66, 15.0], [4.61, 0.89, 15.63], [3.07, 3.55, 15.63], [1.54, 0.89, 15.63], [-0.0, 3.55, 15.63], [4.61, 0.89, 17.53], [3.07, 3.55, 17.53], [1.54, 0.89, 17.53], [-0.0, 3.55, 17.53], [0.0, 0.0, 18.15], [4.61, 2.66, 18.15], [3.07, -0.0, 18.15], [1.54, 2.66, 18.15], [0.0, 0.0, 20.04], [4.61, 2.66, 20.04], [3.07, -0.0, 20.04], [1.54, 2.66, 20.04], [1.54, 4.44, 20.67], [3.07, 1.77, 20.67], [4.61, 4.44, 20.67], [-0.0, 1.77, 20.67], [1.54, 4.44, 22.56], [3.07, 1.77, 22.56], [4.61, 4.44, 22.56], [-0.0, 1.77, 22.56], [0.0, 0.0, 23.18], [4.61, 2.66, 23.18], [3.07, -0.0, 23.18], [1.54, 2.66, 23.18], [0.0, 0.0, 25.07], [4.61, 2.66, 25.07], [3.07, -0.0, 25.07], [1.54, 2.66, 25.07], [4.61, 0.89, 25.7], [3.07, 3.55, 25.7], [1.54, 0.89, 25.7], [-0.0, 3.55, 25.7], [4.61, 0.87, 27.58], [3.05, 3.55, 27.61], [1.54, 0.91, 27.59], [0.02, 3.55, 27.61], [-3.05, 15.96, 28.18], [4.61, 2.67, 28.14], [-0.03, 15.96, 28.18], [1.54, 2.65, 28.3], [-3.01, 15.95, 30.03], [4.61, 2.69, 29.98], [-0.07, 15.94, 30.03], [1.53, 2.62, 30.39], [1.53, 4.49, 30.95], [3.24, 1.68, 30.73], [4.62, 4.45, 30.63], [-0.17, 1.68, 30.73], [4.6, 0.94, 32.09], [-0.03, 8.86, 7.58], [4.61, 6.24, 7.58], [3.09, 8.86, 7.59], [3.24, 5.22, 8.09], [1.53, 8.17, 8.08], [-0.17, 5.23, 8.08], [4.6, 7.99, 8.01], [3.05, 5.33, 9.99], [1.54, 7.96, 9.99], [0.02, 5.33, 9.99], [4.61, 7.99, 10.0], [-1.54, 9.75, 10.6], [-0.01, 7.1, 10.6], [1.54, 9.76, 10.6], [3.09, 7.1, 10.6], [-1.54, 9.76, 12.49], [-0.0, 7.1, 12.49], [1.54, 9.76, 12.49], [3.07, 7.1, 12.49], [3.07, 5.32, 13.12], [1.54, 7.99, 13.12], [-0.0, 5.32, 13.12], [4.61, 7.99, 13.12], [3.07, 5.32, 15.0], [1.54, 7.99, 15.0], [-0.0, 5.32, 15.0], [4.61, 7.99, 15.0], [1.54, 6.21, 15.63], [-0.0, 8.87, 15.63], [4.61, 6.21, 15.63], [3.07, 8.87, 15.63], [1.54, 6.21, 17.53], [-0.0, 8.87, 17.53], [4.61, 6.21, 17.53], [3.07, 8.87, 17.53], [3.07, 5.32, 18.15], [1.54, 7.99, 18.15], [-0.0, 5.32, 18.15], [4.61, 7.99, 18.15], [3.07, 5.32, 20.04], [1.54, 7.99, 20.04], [-0.0, 5.32, 20.04], [4.61, 7.99, 20.04], [-1.54, 9.76, 20.67], [-0.0, 7.1, 20.67], [1.54, 9.76, 20.67], [3.07, 7.1, 20.67], [-1.54, 9.76, 22.56], [-0.0, 7.1, 22.56], [1.54, 9.76, 22.56], [3.07, 7.1, 22.56], [3.07, 5.32, 23.18], [1.54, 7.99, 23.18], [-0.0, 5.32, 23.18], [4.61, 7.99, 23.18], [3.07, 5.32, 25.07], [1.54, 7.99, 25.07], [-0.0, 5.32, 25.07], [4.61, 7.99, 25.07], [1.54, 6.21, 25.7], [-0.0, 8.87, 25.7], [4.61, 6.21, 25.7], [3.07, 8.87, 25.7], [1.54, 6.24, 27.63], [0.02, 8.87, 27.58], [4.61, 6.19, 27.58], [3.05, 8.87, 27.58], [3.06, 5.33, 28.24], [1.54, 8.0, 28.29], [0.01, 5.33, 28.23], [4.61, 7.98, 28.1], [3.06, 5.34, 30.14], [1.54, 8.02, 30.48], [0.02, 5.35, 30.12], [-1.53, 8.02, 29.9], [-1.53, 9.74, 30.59], [-0.21, 7.1, 30.81], [1.54, 9.96, 30.76], [3.29, 7.1, 30.81], [4.62, 7.05, 32.3], [3.04, 14.19, 7.58], [1.53, 11.56, 7.58], [0.01, 14.19, 7.59], [0.17, 10.55, 8.09], [-1.55, 13.49, 8.08], [2.9, 10.56, 8.08], [1.53, 13.31, 8.01], [-0.02, 10.66, 9.99], [-1.54, 13.29, 9.99], [3.09, 10.66, 9.99], [1.54, 13.31, 10.0], [1.54, 15.07, 10.6], [3.06, 12.43, 10.6], [-1.54, 15.08, 10.6], [0.01, 12.43, 10.6], [1.54, 15.09, 12.49], [3.07, 12.42, 12.49], [-1.54, 15.09, 12.49], [-0.0, 12.42, 12.49], [-0.0, 10.65, 13.12], [-1.54, 13.31, 13.12], [3.07, 10.65, 13.12], [1.54, 13.31, 13.12], [-0.0, 10.65, 15.0], [-1.54, 13.31, 15.0], [3.07, 10.65, 15.0], [1.54, 13.31, 15.0], [-1.54, 11.54, 15.63], [3.07, 14.2, 15.63], [1.54, 11.54, 15.63], [-0.0, 14.2, 15.63], [-1.54, 11.54, 17.53], [3.07, 14.2, 17.53], [1.54, 11.54, 17.53], [-0.0, 14.2, 17.53], [-0.0, 10.65, 18.15], [-1.54, 13.31, 18.15], [3.07, 10.65, 18.15], [1.54, 13.31, 18.15], [-0.0, 10.65, 20.04], [-1.54, 13.31, 20.04], [3.07, 10.65, 20.04], [1.54, 13.31, 20.04], [1.54, 15.09, 20.67], [3.07, 12.42, 20.67], [-1.54, 15.09, 20.67], [-0.0, 12.42, 20.67], [1.54, 15.09, 22.56], [3.07, 12.42, 22.56], [-1.54, 15.09, 22.56], [-0.0, 12.42, 22.56], [-0.0, 10.65, 23.18], [-1.54, 13.31, 23.18], [3.07, 10.65, 23.18], [1.54, 13.31, 23.18], [-0.0, 10.65, 25.07], [-1.54, 13.31, 25.07], [3.07, 10.65, 25.07], [1.54, 13.31, 25.07], [-1.54, 11.54, 25.7], [3.07, 14.2, 25.7], [1.54, 11.54, 25.7], [-0.0, 14.2, 25.7], [-1.54, 11.54, 27.57], [3.09, 14.18, 27.6], [1.54, 11.56, 27.59], [-0.02, 14.18, 27.6], [0.0, 10.65, 28.14], [-1.54, 13.28, 28.28], [3.08, 10.65, 28.14], [1.54, 13.35, 28.22], [-0.0, 10.64, 29.98], [-1.54, 13.21, 30.29], [3.08, 10.64, 29.99], [1.54, 13.42, 30.15], [1.54, 15.31, 30.68], [2.93, 12.32, 30.77], [-1.55, 15.03, 30.87], [0.14, 12.32, 30.75], [1.54, 11.43, 32.13], [4.74, 1.23, 42.82], [1.67, 14.01, 41.84], [0.14, 15.61, 40.25], [-2.94, 15.6, 39.42], [0.07, 15.54, 36.72], [-2.92, 15.56, 35.79], [4.62, 1.2, 34.2], [1.55, 1.66, 33.52], [-1.4, 7.62, 42.82], [4.74, 4.43, 41.84], [3.21, 6.03, 40.25], [0.13, 6.02, 39.42], [3.15, 6.01, 36.75], [0.19, 5.91, 35.8], [4.55, 7.64, 34.27], [1.52, 7.83, 33.48], [1.67, 4.43, 42.82], [1.67, 1.23, 41.84], [0.14, 2.83, 40.25], [3.21, 2.82, 39.42], [0.17, 2.85, 36.82], [3.28, 2.68, 36.21], [1.32, 4.75, 33.41], [4.38, 4.38, 33.71], [-1.4, 14.01, 42.82], [-1.41, 10.82, 41.84], [3.21, 12.42, 40.25], [0.13, 12.41, 39.42], [3.27, 12.52, 36.76], [0.22, 12.29, 36.18], [-1.75, 14.69, 33.33], [1.34, 14.01, 33.53], [1.67, 10.82, 42.82], [1.67, 7.62, 41.84], [0.14, 9.22, 40.25], [3.21, 9.21, 39.42], [0.11, 9.17, 36.81], [3.17, 9.28, 35.98], [1.69, 10.89, 34.21], [-1.43, 11.05, 33.56]], "relaxed_positions_A": [[3.04, 3.54, 7.58], [1.53, 0.92, 7.58], [0.01, 3.54, 7.59], [-2.9, 15.87, 8.09], [4.6, 2.84, 8.08], [-0.17, 15.88, 8.08], [1.53, 2.66, 8.01], [6.13, 0.01, 9.99], [4.61, 2.64, 9.99], [3.09, 0.01, 9.99], [1.54, 2.66, 10.0], [1.54, 4.42, 10.6], [3.06, 1.78, 10.6], [4.61, 4.44, 10.6], [0.01, 1.78, 10.6], [1.54, 4.44, 12.49], [3.07, 1.77, 12.49], [4.61, 4.44, 12.49], [0.0, 1.77, 12.49], [0.0, 0.0, 13.12], [4.61, 2.66, 13.12], [3.07, 0.0, 13.12], [1.54, 2.66, 13.12], [0.0, 0.0, 15.0], [4.61, 2.66, 15.0], [3.07, 0.0, 15.0], [1.54, 2.66, 15.0], [4.61, 0.89, 15.63], [3.07, 3.55, 15.63], [1.54, 0.89, 15.63], [0.0, 3.55, 15.63], [4.61, 0.89, 17.53], [3.07, 3.55, 17.53], [1.54, 0.89, 17.53], [0.0, 3.55, 17.53], [0.0, 0.0, 18.15], [4.61, 2.66, 18.15], [3.07, 0.0, 18.15], [1.54, 2.66, 18.15], [0.0, 0.0, 20.04], [4.61, 2.66, 20.04], [3.07, 0.0, 20.04], [1.54, 2.66, 20.04], [1.54, 4.44, 20.67], [3.07, 1.77, 20.67], [4.61, 4.44, 20.67], [0.0, 1.77, 20.67], [1.54, 4.44, 22.56], [3.07, 1.77, 22.56], [4.61, 4.44, 22.56], [0.0, 1.77, 22.56], [0.0, 0.0, 23.18], [4.61, 2.66, 23.18], [3.07, 0.0, 23.18], [1.54, 2.66, 23.18], [0.0, 0.0, 25.07], [4.61, 2.66, 25.07], [3.07, 0.0, 25.07], [1.54, 2.66, 25.07], [4.61, 0.89, 25.7], [3.07, 3.55, 25.7], [1.54, 0.89, 25.7], [0.0, 3.55, 25.7], [4.61, 0.86, 27.57], [3.05, 3.56, 27.62], [1.54, 0.9, 27.59], [0.02, 3.55, 27.62], [-3.05, 15.96, 28.19], [4.61, 2.66, 28.14], [-0.03, 15.96, 28.19], [1.54, 2.65, 28.32], [-3.01, 15.95, 30.04], [4.61, 2.67, 29.95], [-0.07, 15.94, 30.04], [1.53, 2.64, 30.41], [1.52, 4.52, 31.01], [3.24, 1.69, 30.73], [4.63, 4.36, 30.73], [-0.18, 1.69, 30.74], [4.6, 0.97, 32.09], [-0.03, 8.86, 7.58], [4.61, 6.24, 7.58], [3.09, 8.86, 7.59], [3.24, 5.22, 8.09], [1.53, 8.17, 8.08], [-0.17, 5.23, 8.08], [4.6, 7.99, 8.01], [3.05, 5.33, 9.99], [1.54, 7.96, 9.99], [0.02, 5.33, 9.99], [4.61, 7.99, 10.0], [-1.54, 9.75, 10.6], [-0.01, 7.1, 10.6], [1.54, 9.76, 10.6], [3.09, 7.1, 10.6], [-1.54, 9.76, 12.49], [0.0, 7.1, 12.49], [1.54, 9.76, 12.49], [3.07, 7.1, 12.49], [3.07, 5.32, 13.12], [1.54, 7.99, 13.12], [0.0, 5.32, 13.12], [4.61, 7.99, 13.12], [3.07, 5.32, 15.0], [1.54, 7.99, 15.0], [0.0, 5.32, 15.0], [4.61, 7.99, 15.0], [1.54, 6.21, 15.63], [0.0, 8.87, 15.63], [4.61, 6.21, 15.63], [3.07, 8.87, 15.63], [1.54, 6.21, 17.53], [0.0, 8.87, 17.53], [4.61, 6.21, 17.53], [3.07, 8.87, 17.53], [3.07, 5.32, 18.15], [1.54, 7.99, 18.15], [0.0, 5.32, 18.15], [4.61, 7.99, 18.15], [3.07, 5.32, 20.04], [1.54, 7.99, 20.04], [0.0, 5.32, 20.04], [4.61, 7.99, 20.04], [-1.54, 9.76, 20.67], [0.0, 7.1, 20.67], [1.54, 9.76, 20.67], [3.07, 7.1, 20.67], [-1.54, 9.76, 22.56], [0.0, 7.1, 22.56], [1.54, 9.76, 22.56], [3.07, 7.1, 22.56], [3.07, 5.32, 23.18], [1.54, 7.99, 23.18], [0.0, 5.32, 23.18], [4.61, 7.99, 23.18], [3.07, 5.32, 25.07], [1.54, 7.99, 25.07], [0.0, 5.32, 25.07], [4.61, 7.99, 25.07], [1.54, 6.21, 25.7], [0.0, 8.87, 25.7], [4.61, 6.21, 25.7], [3.07, 8.87, 25.7], [1.54, 6.23, 27.64], [0.03, 8.87, 27.56], [4.61, 6.16, 27.56], [3.05, 8.87, 27.56], [3.07, 5.33, 28.28], [1.54, 7.99, 28.28], [0.0, 5.33, 28.27], [4.61, 7.96, 28.01], [3.08, 5.35, 30.21], [1.54, 8.04, 30.39], [0.0, 5.36, 30.18], [-1.53, 7.94, 29.76], [-1.53, 9.54, 30.59], [-0.18, 7.16, 30.74], [1.54, 9.96, 30.77], [3.26, 7.16, 30.73], [4.65, 7.89, 32.2], [3.04, 14.19, 7.58], [1.53, 11.56, 7.58], [0.01, 14.19, 7.59], [0.17, 10.55, 8.09], [-1.55, 13.49, 8.08], [2.9, 10.56, 8.08], [1.53, 13.31, 8.01], [-0.02, 10.66, 9.99], [-1.54, 13.29, 9.99], [3.09, 10.66, 9.99], [1.54, 13.31, 10.0], [1.54, 15.07, 10.6], [3.06, 12.43, 10.6], [-1.54, 15.08, 10.6], [0.01, 12.43, 10.6], [1.54, 15.09, 12.49], [3.07, 12.42, 12.49], [-1.54, 15.09, 12.49], [0.0, 12.42, 12.49], [0.0, 10.65, 13.12], [-1.54, 13.31, 13.12], [3.07, 10.65, 13.12], [1.54, 13.31, 13.12], [0.0, 10.65, 15.0], [-1.54, 13.31, 15.0], [3.07, 10.65, 15.0], [1.54, 13.31, 15.0], [-1.54, 11.54, 15.63], [3.07, 14.2, 15.63], [1.54, 11.54, 15.63], [0.0, 14.2, 15.63], [-1.54, 11.54, 17.53], [3.07, 14.2, 17.53], [1.54, 11.54, 17.53], [0.0, 14.2, 17.53], [0.0, 10.65, 18.15], [-1.54, 13.31, 18.15], [3.07, 10.65, 18.15], [1.54, 13.31, 18.15], [0.0, 10.65, 20.04], [-1.54, 13.31, 20.04], [3.07, 10.65, 20.04], [1.54, 13.31, 20.04], [1.54, 15.09, 20.67], [3.07, 12.42, 20.67], [-1.54, 15.09, 20.67], [0.0, 12.42, 20.67], [1.54, 15.09, 22.56], [3.07, 12.42, 22.56], [-1.54, 15.09, 22.56], [0.0, 12.42, 22.56], [0.0, 10.65, 23.18], [-1.54, 13.31, 23.18], [3.07, 10.65, 23.18], [1.54, 13.31, 23.18], [0.0, 10.65, 25.07], [-1.54, 13.31, 25.07], [3.07, 10.65, 25.07], [1.54, 13.31, 25.07], [-1.54, 11.54, 25.7], [3.07, 14.2, 25.7], [1.54, 11.54, 25.7], [0.0, 14.2, 25.7], [-1.54, 11.53, 27.59], [3.09, 14.18, 27.61], [1.54, 11.54, 27.63], [-0.02, 14.18, 27.61], [-0.02, 10.63, 28.19], [-1.54, 13.27, 28.29], [3.09, 10.63, 28.18], [1.54, 13.34, 28.24], [-0.05, 10.59, 30.07], [-1.54, 13.21, 30.31], [3.13, 10.59, 30.06], [1.54, 13.39, 30.16], [1.54, 15.31, 30.69], [2.94, 12.31, 30.79], [-1.55, 15.05, 30.89], [0.12, 12.32, 30.77], [1.56, 11.4, 32.15], [4.76, 1.34, 42.88], [1.68, 14.11, 41.9], [0.15, 15.71, 40.31], [-2.93, 15.71, 39.47], [0.08, 15.65, 36.78], [-2.91, 15.69, 35.78], [4.64, 1.3, 34.16], [1.57, 1.78, 33.5], [-1.39, 7.72, 42.88], [4.76, 4.53, 41.9], [3.22, 6.13, 40.31], [0.15, 6.12, 39.47], [3.15, 6.12, 36.87], [0.2, 6.1, 35.81], [4.69, 7.86, 34.31], [1.61, 7.93, 33.49], [1.68, 4.53, 42.88], [1.68, 1.34, 41.9], [0.15, 2.94, 40.31], [3.22, 2.93, 39.47], [0.2, 2.94, 36.83], [3.33, 2.78, 36.17], [1.33, 4.87, 33.45], [4.38, 4.68, 33.75], [-1.39, 14.11, 42.88], [-1.39, 10.92, 41.9], [3.22, 12.52, 40.31], [0.15, 12.51, 39.47], [3.26, 12.6, 36.83], [0.21, 12.39, 36.14], [-1.72, 14.77, 33.31], [1.35, 14.08, 33.58], [1.68, 10.92, 42.88], [1.68, 7.72, 41.9], [0.15, 9.33, 40.31], [3.22, 9.32, 39.47], [0.15, 9.34, 36.92], [3.19, 9.39, 36.03], [1.72, 10.96, 34.23], [-1.41, 11.03, 33.53]], "largest_force_eV_per_A": 0.051}, "notes_on_the_results": {"warnings": ["The slab of SiC carries a field, by which its levels are put 0.69 eV lower at the interface than in its middle. The values are less sure for that.", "Alone, the slab of SiC has states deep in its gap, as a face that isn't fully reconstructed does. Its bare levels, the dipole and the work may therefore be far from a real surface's, and so may the line-up where the crystals hardly bond.", "The joined cell has rearranged, moving an atom of C in SiC by 1.9 Å and an atom of Pd in BaPd by 1.2 Å, and another search could end elsewhere.", "Alone, the slab of SiC has rearranged, moving an atom of C by 2.1 Å. Its bare levels are that slab's, and the work is measured against it.", "The comparison with measurements ranked the pairs of endings by their works of separation less the learned potential's costs of cutting their faces, and wasn't repeated with this ranking."]}, "run_times": ["structure search with the learned potential PET-MAD and D3 (280 atoms): 956 s on 16 vCPUs (Intel Xeon).", "r²SCAN+rVV10 potentials and edges of a bulk crystal in our DFT code (8 atoms): 9 s on 16 vCPUs (AMD EPYC).", "HSE06 band edges of a bulk crystal in our DFT code (8 atoms): 6 s on 16 vCPUs (AMD EPYC).", "r²SCAN+rVV10 relaxation of a slab in our DFT code, 6 runs (240 to 280 atoms): 510 to 2,754 s each on 16 vCPUs (AMD EPYC, Intel Xeon).", "r²SCAN+rVV10 single point of a slab in our DFT code, 6 runs (240 to 280 atoms): 186 to 800 s each on 16 vCPUs (AMD EPYC, Intel Xeon).", "r²SCAN+rVV10 relaxation of a slab in our DFT code (40 atoms): 165 s on 16 vCPUs (AMD EPYC).", "r²SCAN+rVV10 single point of a slab in our DFT code (40 atoms): 104 s on 16 vCPUs (AMD EPYC).", "r²SCAN+rVV10 single points of two or three slabs that differ in their far faces, for the ranking, in our DFT code, 2 runs (80 to 112 atoms): 136 to 218 s each on 16 vCPUs (Intel Xeon).", "HSE06 band edges of SiC, at listed points and over the zone, in our DFT code (8 atoms): 7 s on 16 vCPUs (AMD EPYC)."]}